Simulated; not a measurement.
{"property": "energy of slip along a plane", "host": "InSb", "host_structure": "zinc-blende", "slip": "slip by 1/6[1 1 -2] on (1 1 1), in the glide set, beside an intrinsic fault, as in twinning", "series": ["The slip by 1/6[1 1 -2] on (1 1 1), in the glide set, beside an intrinsic fault, as in twinning in zinc-blende crystals", "Slip in zinc-blende InSb"], "definition": "It's the generalised stacking-fault energy: the excess over the perfect crystal, for each unit of area, as the crystal above a plane slips on that below. Its highest value is the unstable fault energy, and isn't a dislocation's Peierls barrier. On the straight path the atoms and the cell relax only along the normal. No atom relaxes along the vector, and the plane keeps its smallest cell, so a lower route may exist.", "method": "r²SCAN, with plane waves and PAW, in a leaning periodic cell of 12 atoms with no vacuum, and one slip plane in its 23 Å. The learned potential PET-MAD mapped 99 shifts, up to 0.9 Å to either side of the straight path. It found no route over 4% lower, and r²SCAN's top fell by under 2% when it was shaken and freed sideways. The plane waves faded out smoothly about a cutoff of 360 eV, with Gaussian smearing of 0.05 eV, and energies are taken to zero width. It was relaxed on 6×6×1 (generalised) k-points, and its energy is on 10×10×1 (generalised). The DFT code's search for lower electronic states ran on each final structure, and included magnetic ones. HSE06, PBEsol and LDA repeated the highest points and the end as single points on r²SCAN's structures, at 300, 300 and 300 eV. The structures were scaled by 0.995 for PBEsol and 0.984 for LDA, which brings the pure host to that functional's own volume. HSE06 took the coarser mesh, and its energies add r²SCAN's change from that to the finer one. There is no spin–orbit coupling, and no vibration or temperature. Neighbours are listed out to 3.46 Å, or to 1.22 times the nearest one's distance if that is more.", "known_errors": "The energy of slip hasn't been checked against measurements. Cells half as long again moved six curves' tops by 0.3% on average. A search on a wider grid, with about four times the points, found no lower unbroken path for any of 20 curves drawn at random.", "doubts": ["Some of these results are doubtful; see the notes after them."], "geometry_r2SCAN": {"vector_in_the_printed_cells_ang": [2.318, 1.338, 0.0], "its_length_ang": 2.676, "gap_between_the_atomic_planes_ang": 0.946}, "straight_path": {"highest_energy_mJ_per_m2": {"r2SCAN": 926, "HSE06": 943, "PBEsol": 903, "LDA": 959}, "agreement": "The methods agree on the sign. They span 56, or 6% of their mean size.", "its_share_of_the_vector": 0.5, "steepest_slope_r2SCAN_GPa": 11.11, "curve_r2SCAN": {"share_of_the_vector": [0.0, 0.1, 0.2, 0.3, 0.4, 0.5, 0.6, 0.7, 0.8, 0.9, 1.0], "energy_mJ_per_m2": [35.1, 182, 469, 723, 877, 926, 876, 720, 467, 181, 36.4], "restoring_stress_GPa": [0.0, 9.63, 10.81, 7.67, 3.72, 0.0, -3.76, -7.73, -10.77, -9.6, 0.0], "expansion_along_the_normal_ang": [0.03, 0.08, 0.18, 0.27, 0.34, 0.36, 0.33, 0.26, 0.17, 0.07, 0.02], "gap_on_the_mesh_eV": [0.76, 0.53, 0.18, 0.06, 0.0, 0.0, 0.02, 0.11, 0.23, 0.56, 0.8], "shortest_distance_across_the_plane_ang": ["Sb–In 2.84", "Sb–In 2.75", "Sb–In 2.70", "Sb–In 2.70", "Sb–In 2.70", "Sb–In 2.70", "Sb–In 2.70", "Sb–In 2.69", "Sb–In 2.71", "Sb–In 2.75", "Sb–In 2.84"]}, "at_the_highest_point_r2SCAN": {"on_the_coarser_mesh_mJ_per_m2": 919, "nearest_inequivalent_atoms": [{"element": "Sb", "height_ang": -4.44, "neighbours_ang": "3 In at 2.837, 1 In at 2.851", "bader_charge_e": -0.52}, {"element": "In", "height_ang": -3.49, "neighbours_ang": "1 Sb at 2.807, 3 Sb at 2.837", "bader_charge_e": 0.57}, {"element": "Sb", "height_ang": -0.69, "neighbours_ang": "2 In at 2.695, 1 In at 2.807", "bader_charge_e": -0.58}, {"element": "In", "height_ang": 0.69, "neighbours_ang": "2 Sb at 2.695, 1 Sb at 2.807", "bader_charge_e": 0.53}, {"element": "Sb", "height_ang": 3.49, "neighbours_ang": "1 In at 2.807, 3 In at 2.834", "bader_charge_e": -0.52}, {"element": "In", "height_ang": 4.43, "neighbours_ang": "4 Sb at 2.834", "bader_charge_e": 0.54}], "cell_ang": [[4.635, 0.0, 0.0], [2.318, 4.014, 0.0], [-1.159, 2.007, 23.067]], "atoms_ang": ["In 2.318 1.338 0.385", "Sb 2.318 1.338 3.220", "In 4.635 2.676 4.175", "Sb 4.635 2.676 7.026", "In 2.318 1.338 7.968", "Sb 2.318 1.338 10.774", "In 1.159 3.345 12.151", "Sb 1.159 3.345 14.957", "In 3.476 4.683 15.889", "Sb 3.476 4.683 18.723", "In 3.476 2.007 19.672", "Sb 3.476 2.007 22.506"]}}, "energy_at_the_straight_path's_end_mJ_per_m2": {"r2SCAN": 36.4, "PBEsol": 36.5, "LDA": 39.1}, "perfect_crystal_r2SCAN": {"space_group": "F-43m (216)", "unstrained_cell_to_which_the_indices_refer": {"a_ang": 6.555, "b_ang": 6.555, "c_ang": 6.555, "alpha": 90.0, "beta": 90.0, "gamma": 90.0}, "bulk_modulus_at_fixed_shape_and_sites_GPa": 43, "unstrained_gap_eV": 0.03, "atoms": [{"element": "In", "neighbours_ang": "4 Sb at 2.839", "bader_charge_e": 0.54}, {"element": "Sb", "neighbours_ang": "4 In at 2.839", "bader_charge_e": -0.54}]}, "notes_on_the_results": {"doubts": ["In HSE06 the DFT code warned of gap_may_close. That is a numerical caution on a cell with little or no gap, and not a finding."]}, "run_times": ["r²SCAN relaxation of the perfect crystal, in the DFT code (2 atoms): 9 s on 8 vCPUs (AMD EPYC).", "a search of paths of slip on the learned potential PET-MAD (6 atoms): 16 s on 16 vCPUs (AMD EPYC).", "r²SCAN single points of the perfect crystal, in the DFT code (12 atoms): 51 s on 8 vCPUs (Intel Xeon).", "r²SCAN relaxations and single points along a slip, in the DFT code, 2 runs (12 atoms): 107 to 608 s each on 16 vCPUs (AMD EPYC 9755, Intel Xeon).", "HSE06 single points on r²SCAN's structures, in the DFT code (12 atoms): 408 s on 16 vCPUs (Intel Xeon).", "PBEsol search for the perfect crystal's volume, in the DFT code (2 atoms): 16 s on 8 vCPUs (Intel Xeon).", "PBEsol single points on r²SCAN's structures, in the DFT code (12 atoms): 52 s on 16 vCPUs (Intel Xeon).", "LDA search for the perfect crystal's volume, in the DFT code (2 atoms): 14 s on 8 vCPUs (Intel Xeon).", "LDA single points on r²SCAN's structures, in the DFT code (12 atoms): 73 s on 16 vCPUs (Intel Xeon Platinum 8488C)."]}